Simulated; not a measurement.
{"material": "Im-3m Li(111) on P6₃/mmc WSe₂(0001)", "family": "metals on semiconductors and insulators", "design": {"substrate": "WSe2", "film": "Li", "fit": 1}, "method": "One abrupt interface between two stoichiometric slabs in vacuum, at 0 K, with the film strained to the substrate. Indices are on the axes of each space group's standard setting. Each crystal was relaxed beforehand in r²SCAN+rVV10 in VASP. The learned potential PET-MAD ranked its faces and endings, and with D3 chose the arrangement, and but for magnetic metals and some other magnets set the film's thinning and inner displacements and each slab's far face, which DFT holds as they are. r²SCAN+rVV10 in our DFT code (PAW, 480 eV, dipole correction) relaxed up to 6 Å on each side of the interface, and the same atoms of each slab alone, for up to three pairs of endings. The values are those of the pair with the highest work of separation less the cost of its two cuts, which is the potential's less what the bare slabs gain in DFT. Band edges are those of the unstrained bulk crystals in HSE06, plus any spin–orbit shift from r²SCAN in VASP, lined up by the atoms' potentials in each slab's middle, and followed to the interface along any field there.", "check_against_measurements": {"summary": "The barriers were compared with published measurements on 249 pairs, whatever face was measured and with a pair's two barriers related by its measured gap, and were 0.45 eV off for electrons and 0.53 for holes (root mean square), with the largest misses on wide gaps. Their differences between two substrates under one metal beat predicting none, though for electrons only narrowly without the gaps of over 5 eV, but those between two metals on one substrate didn't: they were 0.44 eV off against 0.38, though 70% of those measured at 0.2 eV or more had the right sign. The works were compared with those of 62 pairs, mostly from liquid drops on ceramics or glass and then raised by 28% (the median by which the solid metals' calculated surface energies exceed their liquids' measured surface tensions), and were 0.76 J/m² too high on average, most of all on nitrides, SiC and diamond, and their differences were worse than predicting none (1.04 against 0.54 J/m²). The dipole is unchecked. Where two metals' barriers were calculated to differ by 0.65 eV or more, the measured difference was typically a third of that, so a ranking of metals is the calculation's, and may not hold in real contacts. The 25 electron barriers that were calculated at 0.6 eV or less, with 1.5 eV or more for holes, were 0.5 eV too low on average. About a fifth of the library was added after this comparison: most of its magnets, ordered alloys and semimetals, every crystal of over 24 atoms, and those with Pr, Nd or a noble gas. Eleven electron barriers with those metals, seven of them Cr's, were then 0.77 eV off, or 0.43 without Cr on BN, which was 2.2 eV too low. Three more were stopped unfinished.", "properties": {"electron barrier": {"bar": "missed, with an error in a change of substrate of 0.63 eV, against a bar of 0.40 and 1.31 for predicting no change", "least_change_taken_as_resolved": "0.65 eV"}, "hole barrier": {"bar": "missed, with an error in a change of substrate of 0.80 eV, against a bar of 0.40 and 1.71 for predicting no change", "least_change_taken_as_resolved": "0.8 eV"}}, "failed": {"a barrier's change between two metals on one substrate": "an error of 0.44 eV, against a bar of 0.40 and 0.38 for predicting no change", "work of separation": "an error in a change of 1.04 J/m², against a bar of 0.45 and 0.54 for predicting no change"}}, "known_limit": "Against measurements of liquid metals on crystals with a gap, this method's works of separation did worse than predicting no change. They are those of ideal, clean faces, and can be many times the measured ones, above all on diamond, SiC and nitrides.", "warnings": ["Nothing tests how far the two crystals would react in time, or whether this interface could be grown. Other faces, endings or oxygen contents can give very different values."], "substrate": {"formula": "WSe2", "space_group": "P6_3/mmc", "lattice_lengths_A": [3.299, 3.299, 13.083], "face": "(0001)", "cells_in_the_ending": 1, "outer_planes_before_relaxing": "Se, W at 1.7 Å", "on_the_relaxed_bare_face": "each element's outermost atom lies at a depth of 0.0 Å for Se and 1.7 Å for W", "hse06_gap_eV": 1.42, "r2scan_rvv10_gap_without_spin_orbit_coupling_eV": 1.12, "spin_orbit_coupling_included": true, "bare_ionisation_energy_eV": 5.12, "bare_electron_affinity_eV": 3.7}, "film": {"formula": "Li", "space_group": "Im-3m", "lattice_lengths_A": [3.474, 3.474, 3.474], "face": "(111)", "cells_in_the_ending": 1, "outer_planes_before_relaxing": "Li, Li at 1.0 Å, Li at 2.0 Å", "note": "The lattice lengths are the unstrained crystal's, and the bare levels the strained film's.", "bare_work_function_eV": 2.92}, "fit": "4 cells of Li(111) on 9 of WSe₂(0001), with [1-10] along [11-20], in 84.8 Å² and 156 atoms; the film is strained by +0.7% and +0.7% in the plane and −0.2% along its normal", "values": {"electron_barrier_eV": 0.4, "hole_barrier_eV": 1.01, "work_of_separation_J_per_m2": 0.6, "shortest_distance_across_A": 2.54, "interface_dipole_eV": -1.19}, "standard_errors": {}, "definitions": {"electron_barrier_eV": "The substrate's conduction edge less the Fermi level.", "hole_barrier_eV": "The Fermi level less the substrate's valence edge.", "work_of_separation_J_per_m2": "The energy to part the interface into two relaxed slabs, with the film still strained.", "shortest_distance_across_A": "The shortest distance between an atom of the substrate and one of the film.", "interface_dipole_eV": "How far joining raises the film's levels against the substrate's, from where a common vacuum level puts them."}, "search": ["the learned potential PET-MAD, with D3's dispersion, relaxed 32 placings, and has a work of separation of 1.03 J/m² for this one", "WSe₂ ends, before relaxing and in one cell of its face, in Se, W at 1.7 Å"], "other_endings": [], "bonding": "shortest distance across 2.54 Å (Li–Se, the film's atom first); contacts within 1.17 times their covalent radii and 0.7 Å of both atoms' shortest: Li–Se 17.7 per nm² at 2.54–2.76 Å", "structure": {"cell_A": [[9.898, 0.0, 0.0], [-4.949, 8.572, 0.0], [0.0, 0.0, 50.4]], "symbols": "Se W Se Se W Se Se W Se Se W Se Se W Se Se W Se Se W Se Se W Se Se W Se Se W Se Se W Se Se W Se Se W Se Se W Se Se W Se Se W Se Se W Se Se W Se Se W Se Se W Se Se W Se Se W Se Se W Se Se W Se Se W Se Se W Se Se W Se Se W Se Se W Se Se W Se Se W Se Se W Se Se W Se Se W Se Se W Se Se W Se Li Li Li Li Li Li Li Li Li Li Li Li Li Li Li Li Li Li Li Li Li Li Li Li Li Li Li Li Li Li Li Li Li Li Li Li Li Li Li Li Li Li Li Li Li Li Li Li", "substrate_atoms": 108, "positions_from_the_learned_potential_A": [[1.66, 0.95, 7.27], [0.0, 1.9, 8.93], [1.65, 0.95, 10.59], [-0.0, 1.9, 13.91], [1.65, 0.95, 15.58], [-0.0, 1.9, 17.24], [1.65, 0.95, 20.45], [-0.0, 1.9, 22.12], [1.65, 0.95, 23.78], [-0.01, 1.9, 27.09], [1.64, 0.94, 28.76], [-0.01, 1.88, 30.42], [0.01, 3.8, 7.27], [-1.65, 4.76, 8.93], [0.0, 3.8, 10.59], [-1.65, 4.76, 13.91], [-0.0, 3.81, 15.58], [-1.65, 4.76, 17.24], [-0.0, 3.81, 20.45], [-1.65, 4.76, 22.12], [-0.0, 3.81, 23.78], [-1.66, 4.75, 27.11], [-0.01, 3.8, 28.76], [-1.64, 4.76, 30.43], [-1.64, 6.66, 7.27], [-3.3, 7.61, 8.93], [-1.65, 6.66, 10.59], [-3.3, 7.62, 13.91], [-1.65, 6.67, 15.58], [-3.3, 7.62, 17.24], [-1.65, 6.67, 20.45], [-3.3, 7.62, 22.12], [-1.65, 6.67, 23.78], [-3.31, 7.61, 27.09], [-1.66, 6.66, 28.76], [-3.32, 7.62, 30.42], [4.96, 0.95, 7.27], [3.3, 1.9, 8.93], [4.95, 0.95, 10.59], [3.3, 1.9, 13.91], [4.95, 0.95, 15.58], [3.3, 1.9, 17.24], [4.95, 0.95, 20.45], [3.3, 1.9, 22.12], [4.95, 0.95, 23.78], [3.3, 1.9, 27.11], [4.94, 0.95, 28.78], [3.26, 1.88, 30.44], [3.31, 3.8, 7.27], [1.65, 4.76, 8.93], [3.3, 3.8, 10.59], [1.65, 4.76, 13.91], [3.3, 3.81, 15.58], [1.65, 4.76, 17.24], [3.3, 3.81, 20.45], [1.65, 4.76, 22.12], [3.3, 3.81, 23.78], [1.64, 4.75, 27.11], [3.29, 3.8, 28.78], [1.62, 4.76, 30.43], [1.66, 6.66, 7.27], [0.0, 7.61, 8.93], [1.65, 6.66, 10.59], [-0.0, 7.62, 13.91], [1.65, 6.67, 15.58], [-0.0, 7.62, 17.24], [1.65, 6.67, 20.45], [-0.0, 7.62, 22.12], [1.65, 6.67, 23.78], [-0.01, 7.62, 27.11], [1.64, 6.66, 28.76], [-0.01, 7.59, 30.43], [8.25, 0.95, 7.27], [6.6, 1.9, 8.93], [8.25, 0.95, 10.59], [6.6, 1.9, 13.91], [8.25, 0.95, 15.58], [6.6, 1.9, 17.24], [8.25, 0.95, 20.45], [6.6, 1.9, 22.12], [8.25, 0.95, 23.78], [6.58, 1.9, 27.11], [8.24, 0.94, 28.76], [6.62, 1.88, 30.44], [6.61, 3.8, 7.27], [4.95, 4.76, 8.93], [6.6, 3.8, 10.59], [4.95, 4.76, 13.91], [6.6, 3.81, 15.58], [4.95, 4.76, 17.24], [6.6, 3.81, 20.45], [4.95, 4.76, 22.12], [6.6, 3.81, 23.78], [4.94, 4.75, 27.11], [6.59, 3.8, 28.78], [4.94, 4.79, 30.44], [4.96, 6.66, 7.27], [3.3, 7.61, 8.93], [4.95, 6.66, 10.59], [3.3, 7.62, 13.91], [4.95, 6.67, 15.58], [3.3, 7.62, 17.24], [4.95, 6.67, 20.45], [3.3, 7.62, 22.12], [4.95, 6.67, 23.78], [3.29, 7.61, 27.09], [4.94, 6.66, 28.76], [3.3, 7.61, 30.42], [7.45, 1.47, 43.13], [0.02, 2.9, 41.81], [-2.45, 4.32, 41.16], [7.44, 1.46, 40.13], [0.02, 2.88, 39.0], [-2.46, 4.31, 38.13], [7.45, 1.44, 37.07], [0.01, 2.88, 35.87], [7.38, 4.28, 35.12], [7.54, 1.39, 34.05], [0.01, 3.4, 32.59], [6.65, 3.84, 32.1], [2.5, 1.47, 43.13], [4.97, 2.9, 41.81], [2.49, 4.32, 41.16], [2.5, 1.46, 40.13], [4.97, 2.88, 39.0], [2.49, 4.31, 38.13], [2.47, 1.44, 37.07], [4.96, 2.89, 36.54], [2.51, 4.29, 35.11], [2.35, 1.37, 34.05], [4.94, 2.86, 34.15], [3.23, 3.84, 32.09], [4.97, 5.75, 43.13], [-2.45, 7.18, 41.81], [0.02, 0.03, 41.16], [4.97, 5.75, 40.13], [-2.45, 7.17, 39.0], [0.01, 0.02, 38.13], [4.96, 5.76, 37.08], [-2.46, 7.16, 35.89], [9.89, 0.0, 35.3], [4.95, 5.86, 34.05], [-2.03, 6.89, 32.61], [9.88, 0.02, 32.34], [0.02, 5.75, 43.13], [2.5, 7.18, 41.81], [4.97, 0.03, 41.16], [0.02, 5.75, 40.13], [2.49, 7.17, 39.0], [4.96, 0.02, 38.13], [0.01, 5.73, 37.24], [2.46, 7.15, 35.89], [4.95, 0.05, 35.12], [-0.01, 5.72, 34.48], [2.03, 6.88, 32.62], [4.94, 0.87, 32.1]], "relaxed_positions_A": [[1.66, 0.95, 7.27], [0.0, 1.9, 8.93], [1.65, 0.95, 10.59], [0.0, 1.9, 13.91], [1.65, 0.95, 15.58], [0.0, 1.9, 17.24], [1.65, 0.95, 20.45], [0.0, 1.9, 22.12], [1.65, 0.95, 23.78], [-0.01, 1.9, 27.01], [1.64, 0.95, 28.68], [-0.01, 1.9, 30.39], [0.01, 3.8, 7.27], [-1.65, 4.76, 8.93], [0.0, 3.8, 10.59], [-1.65, 4.76, 13.91], [0.0, 3.81, 15.58], [-1.65, 4.76, 17.24], [0.0, 3.81, 20.45], [-1.65, 4.76, 22.12], [0.0, 3.81, 23.78], [-1.66, 4.76, 27.01], [-0.01, 3.79, 28.68], [-1.63, 4.77, 30.36], [-1.64, 6.66, 7.27], [-3.3, 7.61, 8.93], [-1.65, 6.66, 10.59], [-3.3, 7.62, 13.91], [-1.65, 6.67, 15.58], [-3.3, 7.62, 17.24], [-1.65, 6.67, 20.45], [-3.3, 7.62, 22.12], [-1.65, 6.67, 23.78], [-3.31, 7.62, 27.01], [-1.67, 6.67, 28.68], [-3.31, 7.62, 30.39], [4.96, 0.95, 7.27], [3.3, 1.9, 8.93], [4.95, 0.95, 10.59], [3.3, 1.9, 13.91], [4.95, 0.95, 15.58], [3.3, 1.9, 17.24], [4.95, 0.95, 20.45], [3.3, 1.9, 22.12], [4.95, 0.95, 23.78], [3.3, 1.9, 27.02], [4.94, 0.95, 28.69], [3.27, 1.89, 30.39], [3.31, 3.8, 7.27], [1.65, 4.76, 8.93], [3.3, 3.8, 10.59], [1.65, 4.76, 13.91], [3.3, 3.81, 15.58], [1.65, 4.76, 17.24], [3.3, 3.81, 20.45], [1.65, 4.76, 22.12], [3.3, 3.81, 23.78], [1.65, 4.76, 27.02], [3.3, 3.8, 28.69], [1.62, 4.77, 30.36], [1.66, 6.66, 7.27], [0.0, 7.61, 8.93], [1.65, 6.66, 10.59], [0.0, 7.62, 13.91], [1.65, 6.67, 15.58], [0.0, 7.62, 17.24], [1.65, 6.67, 20.45], [0.0, 7.62, 22.12], [1.65, 6.67, 23.78], [-0.01, 7.62, 27.01], [1.65, 6.67, 28.68], [-0.01, 7.59, 30.37], [8.25, 0.95, 7.27], [6.6, 1.9, 8.93], [8.25, 0.95, 10.59], [6.6, 1.9, 13.91], [8.25, 0.95, 15.58], [6.6, 1.9, 17.24], [8.25, 0.95, 20.45], [6.6, 1.9, 22.12], [8.25, 0.95, 23.78], [6.59, 1.9, 27.02], [8.24, 0.95, 28.68], [6.62, 1.89, 30.39], [6.61, 3.8, 7.27], [4.95, 4.76, 8.93], [6.6, 3.8, 10.59], [4.95, 4.76, 13.91], [6.6, 3.81, 15.58], [4.95, 4.76, 17.24], [6.6, 3.81, 20.45], [4.95, 4.76, 22.12], [6.6, 3.81, 23.78], [4.94, 4.76, 27.02], [6.59, 3.8, 28.69], [4.94, 4.78, 30.39], [4.96, 6.66, 7.27], [3.3, 7.61, 8.93], [4.95, 6.66, 10.59], [3.3, 7.62, 13.91], [4.95, 6.67, 15.58], [3.3, 7.62, 17.24], [4.95, 6.67, 20.45], [3.3, 7.62, 22.12], [4.95, 6.67, 23.78], [3.3, 7.62, 27.01], [4.94, 6.67, 28.68], [3.3, 7.62, 30.39], [7.43, 1.46, 43.24], [0.01, 2.89, 41.92], [-2.47, 4.32, 41.27], [7.43, 1.46, 40.24], [0.01, 2.88, 39.11], [-2.47, 4.31, 38.24], [7.45, 1.43, 37.18], [0.0, 2.9, 35.97], [7.37, 4.28, 35.18], [7.54, 1.38, 34.1], [0.0, 3.21, 32.78], [6.71, 3.89, 32.18], [2.48, 1.46, 43.24], [4.96, 2.89, 41.92], [2.48, 4.32, 41.27], [2.48, 1.46, 40.24], [4.96, 2.88, 39.11], [2.48, 4.31, 38.24], [2.45, 1.44, 37.17], [4.96, 2.88, 36.58], [2.53, 4.27, 35.18], [2.36, 1.37, 34.1], [4.94, 2.86, 34.12], [3.18, 3.88, 32.17], [4.96, 5.75, 43.24], [-2.47, 7.18, 41.92], [0.01, 0.03, 41.27], [4.96, 5.74, 40.24], [-2.47, 7.17, 39.11], [0.0, 0.02, 38.24], [4.95, 5.77, 37.17], [-2.46, 7.15, 35.96], [9.9, 0.01, 35.31], [4.95, 5.85, 34.11], [-2.2, 6.99, 32.81], [9.91, 0.0, 32.37], [0.01, 5.75, 43.24], [2.48, 7.18, 41.92], [4.96, 0.03, 41.27], [0.01, 5.74, 40.24], [2.48, 7.17, 39.11], [4.95, 0.02, 38.24], [-0.0, 5.73, 37.3], [2.45, 7.15, 35.98], [4.94, 0.08, 35.19], [-0.0, 5.73, 34.42], [2.2, 6.99, 32.8], [4.94, 0.81, 32.18]], "largest_force_eV_per_A": 0.028}, "run_times": ["structure search with the learned potential PET-MAD and D3 (156 atoms): 219 s on 16 vCPUs (AMD EPYC).", "r²SCAN+rVV10 potentials and edges of a bulk crystal in our DFT code (6 atoms): 6 s on 16 vCPUs (AMD EPYC).", "HSE06 band edges of a bulk crystal in our DFT code (6 atoms): 15 s on 16 vCPUs (AMD EPYC).", "r²SCAN+rVV10 relaxation of a slab in our DFT code, 3 runs (48 to 156 atoms): 46 to 635 s each on 16 vCPUs (Intel Xeon).", "r²SCAN+rVV10 single point of a slab in our DFT code, 3 runs (48 to 156 atoms): 28 to 753 s each on 16 vCPUs (AMD EPYC, Intel Xeon)."]}